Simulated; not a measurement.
{"property": "energy of slip along a plane", "host": "RuAl", "host_structure": "B2", "slip": "slip by [0 0 1] on (1 0 0)", "series": ["The slip by [0 0 1] on (1 0 0) in B2 crystals", "Slip in B2 RuAl"], "definition": "It's the generalised stacking-fault energy: the excess over the perfect crystal, for each unit of area, as the crystal above a plane slips on that below. Its highest value is the unstable fault energy, and isn't a dislocation's Peierls barrier. On the straight path the atoms and the cell relax only along the normal. Its second half mirrors its first. No atom relaxes along the vector, and the plane keeps its smallest cell, so a lower route may exist.", "method": "r²SCAN, with plane waves and PAW, in a leaning periodic cell of 14 atoms with no vacuum, and one slip plane in its 21 Å. The learned potential PET-MAD mapped 121 shifts, up to 1.0 Å to either side of the straight path. It found no route over 4% lower, and r²SCAN's top fell by under 2% when it was shaken and freed sideways. The plane waves faded out smoothly about a cutoff of 450 eV, with Gaussian smearing of 0.2 eV, and energies are taken to zero width. It was relaxed on 11×11×2 (generalised) k-points, and its energy is on 19×19×2 (generalised). The DFT code's search for lower electronic states ran on each final structure, and included magnetic ones. PBEsol, RPBE and LDA repeated the highest points as single points on r²SCAN's structures, at 360, 360 and 360 eV. The structures were scaled by 0.998 for PBEsol, 1.013 for RPBE and 0.990 for LDA, which brings the pure host to that functional's own volume. There is no spin–orbit coupling, and no vibration or temperature. Neighbours are listed out to 3.15 Å, or to 1.22 times the nearest one's distance if that is more.", "known_errors": "The energy of slip hasn't been checked against measurements. Cells half as long again moved six curves' tops by 0.3% on average. A search on a wider grid, with about four times the points, found no lower unbroken path for any of 20 curves drawn at random.", "doubts": ["Some of these results are doubtful; see the notes after them."], "geometry_r2SCAN": {"vector_in_the_printed_cells_ang": [0.0, -2.983, 0.0], "its_length_ang": 2.983, "gap_between_the_atomic_planes_ang": 1.492}, "straight_path": {"highest_energy_mJ_per_m2": {"r2SCAN": 2020, "PBEsol": 2024, "RPBE": 1772, "LDA": 2047}, "agreement": "The methods agree on the sign. They span 275, or 14% of their mean size.", "its_share_of_the_vector": 0.5, "steepest_slope_r2SCAN_GPa": 22.8, "curve_r2SCAN": {"share_of_the_vector": [0.1, 0.2, 0.3, 0.4, 0.5], "energy_mJ_per_m2": [331, 987, 1554, 1899, 2020], "restoring_stress_GPa": [19.62, 21.86, 15.6, 7.71, 0.0], "expansion_along_the_normal_ang": [0.04, 0.12, 0.2, 0.23, 0.23], "largest_moment_muB": [0.0, 0.0, 0.0, 0.29, 0.34], "shortest_distance_across_the_plane_ang": ["Ru–Al 2.47", "Ru–Al 2.44", "Ru–Al 2.45", "Ru–Al 2.45", "Ru–Al 2.45"]}, "at_the_highest_point_r2SCAN": {"on_the_coarser_mesh_mJ_per_m2": 2018, "nearest_inequivalent_atoms": [{"element": "Ru", "height_ang": -3.91, "neighbours_ang": "8 Al at 2.580, 1 Ru at 2.944, 1 Ru at 2.971, 4 Ru at 2.983", "bader_charge_e": -2.09, "moment_muB": 0.07}, {"element": "Al", "height_ang": -2.43, "neighbours_ang": "4 Ru at 2.565, 4 Ru at 2.580, 1 Al at 2.971, 4 Al at 2.983", "bader_charge_e": 2.09, "moment_muB": 0.0}, {"element": "Ru", "height_ang": -0.97, "neighbours_ang": "2 Al at 2.448, 4 Al at 2.565, 1 Ru at 2.944, 4 Ru at 2.983", "bader_charge_e": -1.74, "moment_muB": 0.34}, {"element": "Al", "height_ang": 0.97, "neighbours_ang": "2 Ru at 2.448, 4 Ru at 2.483, 1 Al at 2.832, 4 Al at 2.983", "bader_charge_e": 2.0, "moment_muB": 0.0}, {"element": "Ru", "height_ang": 2.28, "neighbours_ang": "4 Al at 2.483, 4 Al at 2.601, 4 Ru at 2.983, 1 Ru at 2.996", "bader_charge_e": -2.38, "moment_muB": 0.03}, {"element": "Al", "height_ang": 3.8, "neighbours_ang": "4 Ru at 2.574, 4 Ru at 2.601, 1 Al at 2.832, 1 Al at 2.960, 4 Al at 2.983", "bader_charge_e": 2.13, "moment_muB": -0.0}], "cell_ang": [[2.983, 0.0, 0.0], [0.0, 2.983, 0.0], [0.0, -1.492, 21.113]], "atoms_ang": ["Al 1.492 1.492 0.815", "Ru 0.000 0.000 2.307", "Al 1.492 1.492 3.792", "Ru 0.000 0.000 5.278", "Al 1.492 1.492 6.762", "Ru 0.000 0.000 8.222", "Al 1.492 0.000 10.163", "Ru 0.000 1.492 11.473", "Al 1.492 0.000 12.995", "Ru 0.000 1.492 14.469", "Al 1.492 0.000 15.955", "Ru 0.000 1.492 17.445", "Al 1.492 0.000 18.939", "Ru 0.000 1.492 20.434"]}}, "perfect_crystal_r2SCAN": {"space_group": "Pm-3m (221)", "unstrained_cell_to_which_the_indices_refer": {"a_ang": 2.983, "b_ang": 2.983, "c_ang": 2.983, "alpha": 90.0, "beta": 90.0, "gamma": 90.0}, "bulk_modulus_at_fixed_shape_and_sites_GPa": 220, "atoms": [{"element": "Al", "neighbours_ang": "8 Ru at 2.584, 6 Al at 2.983", "bader_charge_e": 2.12}, {"element": "Ru", "neighbours_ang": "8 Al at 2.584, 6 Ru at 2.983", "bader_charge_e": -2.12}]}, "notes_on_the_results": {"doubts": ["r²SCAN gave atoms moments of up to 0.34 μB, though the host isn't a magnet. It tends to overstate metals' magnetism."]}, "run_times": ["r²SCAN relaxation of the perfect crystal, in the DFT code (2 atoms): 15 s on 8 vCPUs (AMD EPYC).", "a search of paths of slip on the learned potential PET-MAD (8 atoms): 28 s on 16 vCPUs (AMD EPYC).", "r²SCAN single points of the perfect crystal, in the DFT code (14 atoms): 31 s on 8 vCPUs (AMD EPYC).", "r²SCAN relaxations and single points along a slip, in the DFT code, 2 runs (14 atoms): 145 to 553 s each on 16 vCPUs (AMD EPYC).", "PBEsol search for the perfect crystal's volume, in the DFT code (2 atoms): 6 s on 8 vCPUs (AMD EPYC).", "PBEsol single points on r²SCAN's structures, in the DFT code (14 atoms): 29 s on 16 vCPUs (AMD EPYC).", "RPBE search for the perfect crystal's volume, in the DFT code (2 atoms): 9 s on 8 vCPUs (AMD EPYC).", "RPBE single points on r²SCAN's structures, in the DFT code (14 atoms): 29 s on 16 vCPUs (AMD EPYC).", "LDA search for the perfect crystal's volume, in the DFT code (2 atoms): 6 s on 8 vCPUs (AMD EPYC).", "LDA single points on r²SCAN's structures, in the DFT code (14 atoms): 22 s on 16 vCPUs (AMD EPYC)."]}